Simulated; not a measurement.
{"formula": "CaNb10O18", "space_group": "Pc", "property": "band gap", "method": {"name": "HSE06, without phonons or spin–orbit coupling, but for the values that name the coupling", "program": "dft", "known_error": "In our tests on 27 semiconductors to which it gave under 1 eV, HSE06 missed the measured gap by 0.2 eV on average."}, "notes": ["Coordinates of k are in the reciprocal axes of the conventional cell."], "values": {"band_gap_eV": 0.9, "gap_type": "indirect", "valence_top_at": "zone-boundary point k = (0.5, 0, 0)", "conduction_bottom_at": "Γ", "least_direct_gap_eV": 1.06, "least_direct_gap_at": "Γ", "band_gap_with_spin_orbit_eV": 0.9}, "structure": {"cell": {"a": 7.862, "b": 9.215, "c": 10.378, "beta": 110.84}, "sites": [["Ca", "2a", 0, 0.2236, 0], ["Nb", "2a", 0.0108, 0.3665, 0.3055], ["Nb", "2a", 0.0145, 0.137, 0.6392], ["Nb", "2a", 0.1939, 0.3833, 0.5919], ["Nb", "2a", 0.2072, 0.1233, 0.4522], ["Nb", "2a", 0.4159, 0.1365, 0.2388], ["Nb", "2a", 0.4181, 0.3736, 0.9114], ["Nb", "2a", 0.6003, 0.126, 0.0293], ["Nb", "2a", 0.6131, 0.3648, 0.7019], ["Nb", "2a", 0.8174, 0.3788, 0.4898], ["Nb", "2a", 0.8314, 0.1183, 0.3498], ["O", "2a", 0.005, 0.4747, 0.1135], ["O", "2a", 0.0192, 0.0248, 0.83], ["O", "2a", 0.2058, 0.2355, 0.2721], ["O", "2a", 0.2068, 0.0095, 0.1147], ["O", "2a", 0.2093, 0.4965, 0.9298], ["O", "2a", 0.2182, 0.263, 0.7725], ["O", "2a", 0.3907, 0.2482, 0.0706], ["O", "2a", 0.4119, 0.2521, 0.5788], ["O", "2a", 0.4284, 0.0048, 0.4029], ["O", "2a", 0.4279, 0.4881, 0.7431], ["O", "2a", 0.5974, 0.4964, 0.54], ["O", "2a", 0.5979, 0.01, 0.2001], ["O", "2a", 0.6129, 0.2484, 0.3635], ["O", "2a", 0.6347, 0.2553, 0.8739], ["O", "2a", 0.8125, 0.2339, 0.1674], ["O", "2a", 0.8123, 0.4949, 0.8238], ["O", "2a", 0.8132, 0.2607, 0.6654], ["O", "2a", 0.8215, 0.0091, 0.0113]], "relaxed_in": "r²SCAN", "starting_structure": "a guess, made by putting other elements into another crystal's structure, and relaxing or resizing it with learned potentials"}, "ground_state": {"method": "r²SCAN", "program": "dft", "energy_above_hull_meV_per_atom": 1, "band_gap_eV": 0.37, "magnetic_order": "none"}, "notes_on_the_results": {"notes": ["Spin–orbit coupling doesn't change the gap in r²SCAN on this structure, and so is taken not to change HSE06's.", "The remaining notes are on the crystal's structure and ground state.", "The crystal's relaxation began in space group P1 with 58 atoms in the primitive cell, and ended within 0.03 Å of the higher symmetry of space group Pc."]}, "run_times": {"this_property": ["HSE06 single point with band energies (58 atoms, 20 k-points, bands at 7 k-points): 88 s on 32 vCPUs (AMD EPYC).", "HSE06 single point (58 atoms, 20 k-points): 1.7 min on 32 vCPUs (Intel Xeon).", "r²SCAN+SOC single point with band energies (58 atoms, 24 k-points, with a search for the band edges over many further k-points): 14 min on 16 vCPUs (Intel Xeon).", "Together these used 5.4 vCPU-hours.", "Of these, the runs added for a study of the band edges with spin–orbit coupling (methods run: r²SCAN+SOC) used 3.8 vCPU-hours.", "A calculation may also rest on runs that weren't added for it."]}}